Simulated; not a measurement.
{"formula": "Sr4SnTe5", "space_group": "I4", "property": "band gap", "method": {"name": "HSE06, without phonons or spin–orbit coupling, but for the values that name the coupling", "program": "dft", "known_error": "In our tests on 150 semiconductors to which it gave 1 to 4 eV, HSE06 missed the measured gap by 0.3 eV on average, and was up to about 1 eV too narrow in ionic ones."}, "notes": ["HSE06's band edges were sought on its k-mesh, at points where the ground state's bands lie at or near their edges, and where its own levels pointed to a narrower gap. So a place that symmetry doesn't fix is usually taken from those bands, and is only rough.", "The change that spin–orbit coupling makes to the gap is from HSE06 made self-consistent with it.", "In our tests on 16 gaps under 4 eV, HSE06 with the coupling was 0.2 eV narrower than measured on average, and it can be 1 eV narrower in an ionic crystal.", "Coordinates of k are in the reciprocal axes of the conventional cell."], "values": {"band_gap_eV": 2.17, "gap_type": "indirect", "valence_top_at": "zone-boundary point k = (0.5, 0.5, 0.5)", "conduction_bottom_at": "near k = (0.08, 0.05, 0.51)", "least_direct_gap_eV": 2.22, "least_direct_gap_at": "zone-boundary point k = (0.5, 0.5, 0.5)", "band_gap_with_spin_orbit_eV": 2.1, "least_direct_gap_with_spin_orbit_eV": 2.15}, "structure": {"cell": {"a": 10.467, "c": 6.631}, "sites": [["Sr", "8c", 0.0996, 0.3, 0], ["Sn", "2a", 0, 0, 0.4781], ["Te", "2a", 0, 0, 0.0229], ["Te", "8c", 0.0982, 0.2948, 0.4993]], "relaxed_in": "r²SCAN+rVV10", "starting_structure": "a guess, made by putting other elements into a known structure and scaling its cell"}, "ground_state": {"method": "r²SCAN+rVV10", "program": "dft", "energy_above_hull_meV_per_atom": 23, "band_gap_eV": 1.92, "band_gap_with_spin_orbit_eV": 1.84, "magnetic_order": "none"}, "run_times": {"this_property": ["HSE06 single point with band energies, 2 runs (10 atoms): 26 s (3×3×3 k-mesh, bands at 2 k-points) and 40 s (45 k-points, bands at 6 k-points) on 16 vCPUs (AMD EPYC).", "HSE06+SOC single point with band energies (10 atoms, 3×3×3 k-mesh, bands at 2 k-points): 2.4 min on 32 vCPUs (AMD EPYC).", "Together these used 94 vCPU-minutes."]}}